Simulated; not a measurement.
{"formula": "Ca2IrCu", "space_group": "P4/mmm", "property": "Bader charges", "method": {"name": "r²SCAN, with Bader's analysis of the density", "program": "our DFT code", "known_error": "In our tests on over 100 crystals, our DFT code's and VASP's mean charges of an element differed by 0.01 e in the median, and by about 0.3 e at most, in perchlorates, where our DFT code's match a calculation with all the electrons."}, "notes": ["A Bader charge is not an oxidation state: in a salt it's usually smaller, and in an alloy it also counts how the atoms share the space.", "Our own script averages the atoms' charges, and gives any maximum of the density on a bond between two like atoms of a non-metal or metalloid to those atoms.", "Electrons between the atoms, as in an electride, count as an atom's unless the density has a maximum there.", "The values leave out spin–orbit coupling."], "structure": {"cell": {"a": 3.386, "c": 7.224}, "sites": [["Ca", "2g", 0, 0, 0.2332], ["Ir", "1c", 0.5, 0.5, 0], ["Cu", "1d", 0.5, 0.5, 0.5]], "relaxed_in": "r²SCAN", "starting_structure": "a guess, made by putting other elements into a known structure and scaling its cell"}, "values": {"mean_charges_e": {"Ca": 1.29, "Ir": -1.64, "Cu": -0.93}, "mean_basin_volumes_Å3": {"Ca": 13.2, "Ir": 29.6, "Cu": 26.7}}, "ground_state": {"method": "r²SCAN", "program": "our DFT code", "energy_above_hull_meV_per_atom": 194, "magnetic_order": "none"}, "run_times": {"this_property": ["Our DFT code, r²SCAN single point with Bader charges (4 atoms, 2,560 k-points): 20 s on 4 vCPUs (AMD EPYC)."]}}